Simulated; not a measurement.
{"material": "amorphous Si₇₃Sc₂₀Ta₇ oxide", "family": "silicate, aluminate and oxynitride glasses", "design": {"Al": 0, "Mg": 0, "Sr": 0, "La": 0, "Y": 0, "Sc": 20, "Ta": 7, "Ti": 0, "nitrogen": 0}, "nominal_atomic_percent": {"Si": 24.87, "Sc": 6.81, "Ta": 2.38, "O": 65.93}, "method": "One small cell of this glass, which a learned potential quenched from the melt. r²SCAN in the DFT code relaxed the atoms without spin, in a cell whose volume the potential had set, and HSE06 was run on the result. A gap lies between a cell's highest filled and lowest empty levels at Γ, so tail and defect states count. The formation energy is from the elements' crystals and O₂ and N₂ molecules, with no correction. The quench is many orders of magnitude faster than any real melt's, and the glass has no hydrogen or pores, so a deposited film may be denser or lighter. This composition may crystallise or unmix when it is really melted.", "check_against_measurements": "None of these values has been checked against measurements.", "atoms_in_the_cell": {"O": 54, "Sc": 6, "Si": 20, "Ta": 2}, "shows_crystalline_order": false, "formation_energy_ev_per_atom": -3.046, "r2scan_gap_ev": 4.231, "hse06_gap_ev": 5.638, "relaxation": {"converged": true, "steps": 7, "energy_change_ev": -0.114, "largest_force_left_ev_per_angstrom": 0.02}, "structure_from_the_learned_potential": {"cubic_cell_side_angstrom": 10.702, "positions_angstrom": {"O": [[10.644, 6.74, 7.228], [8.437, 7.228, 0.802], [6.185, 4.403, 1.343], [3.425, 10.366, 6.859], [4.353, 5.751, 5.087], [5.841, 5.425, 9.196], [2.921, 0.997, 4.637], [6.541, 4.554, 6.622], [4.802, 1.894, 6.145], [8.025, 0.913, 0.439], [10.02, 9.053, 1.482], [0.579, 0.755, 0.698], [1.902, 6.109, 4.831], [6.536, 8.682, 2.668], [4.814, 6.669, 2.268], [9.148, 3.165, 4.577], [3.014, 2.106, 0.753], [10.236, 6.686, 3.57], [5.163, 10.212, 4.894], [1.086, 3.488, 0.606], [6.323, 10.078, 9.793], [3.102, 4.062, 9.503], [8.1, 0.791, 8.449], [0.687, 4.674, 8.664], [9.432, 9.678, 7.082], [6.406, 3.703, 3.998], [8.834, 9.428, 9.926], [6.723, 7.781, 8.433], [3.362, 4.816, 1.255], [8.294, 8.76, 4.431], [2.142, 8.599, 0.381], [10.691, 7.614, 10.029], [2.054, 7.446, 2.815], [7.889, 5.46, 3.148], [1.432, 9.968, 2.571], [8.76, 5.402, 8.656], [9.598, 0.648, 2.611], [7.641, 0.371, 5.782], [3.273, 7.767, 6.509], [1.363, 2.1, 2.871], [2.874, 5.222, 7.188], [1.062, 2.813, 5.356], [7.075, 0.677, 2.939], [8.045, 6.562, 6.218], [9.828, 1.593, 6.648], [5.509, 7.867, 0.207], [1.805, 8.898, 8.455], [8.177, 2.93, 2.094], [0.652, 8.473, 5.049], [3.977, 9.159, 2.088], [9.85, 4.257, 6.619], [2.377, 6.548, 9.479], [4.325, 8.738, 8.732], [3.271, 3.594, 4.064]], "Sc": [[8.053, 4.745, 5.132], [3.408, 5.537, 3.216], [8.472, 7.368, 2.79], [5.125, 5.617, 0.351], [5.04, 3.707, 5.429], [9.65, 8.062, 6.075]], "Si": [[5.755, 8.616, 9.425], [10.172, 5.341, 7.812], [2.399, 8.821, 1.947], [7.141, 4.096, 2.576], [0.034, 10.455, 1.881], [3.193, 8.973, 7.603], [5.252, 8.172, 1.851], [1.54, 7.933, 9.733], [8.235, 1.339, 1.993], [2.179, 2.384, 4.246], [0.93, 7.261, 4.08], [9.443, 8.262, 0.135], [3.098, 6.272, 5.973], [4.101, 0.539, 5.665], [8.768, 0.417, 6.994], [2.219, 5.149, 8.667], [10.186, 2.877, 5.748], [1.433, 2.014, 1.272], [2.707, 3.673, 0.326], [7.832, 10.691, 9.823]], "Ta": [[7.103, 5.925, 7.903], [6.958, 10.104, 4.299]]}}, "structure_relaxed_by_dft": {"cubic_cell_side_angstrom": 10.702, "positions_angstrom": {"O": [[10.67, 6.711, 7.177], [8.476, 7.253, 0.834], [6.195, 4.402, 1.35], [3.415, 10.382, 6.862], [4.354, 5.758, 5.083], [5.841, 5.438, 9.219], [2.885, 0.979, 4.636], [6.54, 4.544, 6.654], [4.805, 1.879, 6.1], [8.065, 0.883, 0.45], [10.068, 9.098, 1.432], [0.594, 0.804, 0.684], [1.921, 6.144, 4.818], [6.524, 8.668, 2.678], [4.804, 6.664, 2.283], [9.078, 3.117, 4.601], [3.02, 2.147, 0.744], [10.222, 6.731, 3.637], [5.142, 10.178, 4.894], [1.089, 3.529, 0.632], [6.332, 10.074, 9.84], [3.081, 4.071, 9.491], [8.076, 0.78, 8.442], [0.679, 4.649, 8.621], [9.407, 9.654, 7.076], [6.381, 3.699, 4.001], [8.831, 9.412, 9.887], [6.754, 7.782, 8.467], [3.378, 4.829, 1.24], [8.287, 8.752, 4.439], [2.149, 8.571, 0.37], [10.689, 7.619, 10.002], [2.029, 7.453, 2.797], [7.881, 5.441, 3.176], [1.452, 9.989, 2.549], [8.773, 5.407, 8.66], [9.627, 0.659, 2.616], [7.631, 0.344, 5.775], [3.288, 7.763, 6.543], [1.356, 2.102, 2.861], [2.881, 5.206, 7.164], [1.022, 2.801, 5.336], [7.102, 0.668, 2.947], [8.069, 6.542, 6.257], [9.82, 1.57, 6.661], [5.493, 7.85, 0.222], [1.813, 8.923, 8.459], [8.159, 2.921, 2.083], [0.695, 8.532, 5.052], [3.968, 9.159, 2.098], [9.813, 4.249, 6.592], [2.354, 6.549, 9.431], [4.349, 8.762, 8.731], [3.25, 3.584, 4.087]], "Sc": [[8.05, 4.739, 5.175], [3.39, 5.526, 3.225], [8.465, 7.336, 2.821], [5.148, 5.614, 0.36], [5.048, 3.699, 5.457], [9.663, 8.063, 6.04]], "Si": [[5.772, 8.615, 9.445], [10.169, 5.332, 7.774], [2.394, 8.823, 1.937], [7.138, 4.086, 2.59], [0.061, 10.492, 1.856], [3.201, 8.989, 7.614], [5.236, 8.168, 1.868], [1.538, 7.934, 9.711], [8.256, 1.329, 1.998], [2.155, 2.374, 4.25], [0.94, 7.31, 4.095], [9.463, 8.281, 0.128], [3.105, 6.282, 5.975], [4.084, 0.524, 5.642], [8.76, 0.394, 7.0], [2.206, 5.141, 8.636], [10.151, 2.852, 5.742], [1.447, 2.049, 1.262], [2.699, 3.702, 0.313], [7.841, 10.682, 9.823]], "Ta": [[7.118, 5.922, 7.92], [6.953, 10.091, 4.298]]}}, "run_times": ["a learned potential's quench at 7 K/ps in LAMMPS, 4 melts to a run, 4 runs (399 to 402 atoms): 4,082 to 4,164 s each on 4 vCPUs (Intel Xeon).", "a learned potential's quench of 6 small cells in LAMMPS (82 atoms): 218 s on 4 vCPUs (AMD EPYC).", "r²SCAN relaxation, 6 runs (77 to 82 atoms): 35 to 86 s each on 16 vCPUs (AMD EPYC, Intel Xeon).", "r²SCAN single point, 6 runs (77 to 82 atoms): 6 to 12 s each on 16 vCPUs (AMD EPYC, Intel Xeon).", "HSE06 single point, 6 runs (77 to 82 atoms): 13 to 29 s each on 16 vCPUs (AMD EPYC, Intel Xeon)."]}